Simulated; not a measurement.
{"material": "LuPd2Si2", "structure_type": "space group I4/mmm", "space_group": "I4/mmm (139)", "method": "Plane-wave PAW DFT, on a perfect, fully ordered crystal. r²SCAN, PBEsol and RPBE each relaxed it at 0 K within its space group, and searched its primitive cell for a lower electronic or magnetic state. Each keeps its own lattice. The main method is r²SCAN, whose lattice and moments any further method takes, with no such search. Spin–orbit coupling is left out unless it's named. The values are thermal means at 295 K over the interpolated bands' Fermi surface, of both spins. ρλ is the resistivity times the mean free path if every state has the same path, and at equal specularity and reflection a lower one usually means that walls and grain boundaries cost less. Its mean is that of the mean conductivity. The ballistic conductance is per area of the named plane. Sheets are counted in the double-zone scheme where the space group sticks bands together. These values have no lab check of their own.", "conventional_cell_by_method": {"r²SCAN": {"a_A": 4.0733, "c_A": 9.9464}, "PBEsol": {"a_A": 4.0428, "c_A": 9.9268}, "RPBE": {"a_A": 4.1424, "c_A": 10.0346}}, "primitive_cell_in_r²SCAN": {"vectors_A": [[-2.0367, 2.0367, 4.9732], [2.0367, -2.0367, 4.9732], [2.0367, 2.0367, -4.9732]], "fractional_sites": [["Lu", 0.0, 0.0, 0.0], ["Pd", 0.75, 0.25, 0.5], ["Pd", 0.25, 0.75, 0.5], ["Si", 0.3852, 0.3852, 0.0], ["Si", 0.6148, 0.6148, 0.0]]}, "by_method": {"r²SCAN": {"rho_lambda_1e-16_ohm_m2": {"along a": 14.5, "along c": 7.48, "mean": 11.0}, "ballistic_conductance_1e15_S_m2": {"(001)": 0.838, "(100)": 0.582, "(110)": 0.556, "(101)": 0.636, "(111)": 0.58, "mean over all planes": 0.68}, "area_of_both_spins_per_A2": 27.7, "mean_speed_1e5_m_s": 7.09, "states_per_eV_and_atom": 0.415}, "PBEsol": {"rho_lambda_1e-16_ohm_m2": {"along a": 14.0, "along c": 7.34, "mean": 10.8}, "ballistic_conductance_1e15_S_m2": {"(001)": 0.856, "(100)": 0.598, "(110)": 0.57, "(101)": 0.655, "(111)": 0.597, "mean over all planes": 0.697}, "area_of_both_spins_per_A2": 28.4, "mean_speed_1e5_m_s": 6.61, "states_per_eV_and_atom": 0.453}, "RPBE": {"rho_lambda_1e-16_ohm_m2": {"along a": 14.8, "along c": 7.69, "mean": 11.3}, "ballistic_conductance_1e15_S_m2": {"(001)": 0.814, "(100)": 0.568, "(110)": 0.544, "(101)": 0.621, "(111)": 0.569, "mean over all planes": 0.663}, "area_of_both_spins_per_A2": 27.0, "mean_speed_1e5_m_s": 6.63, "states_per_eV_and_atom": 0.451}, "r²SCAN with spin–orbit coupling": {"rho_lambda_1e-16_ohm_m2": {"along a": 14.6, "along c": 7.55, "mean": 11.1}, "ballistic_conductance_1e15_S_m2": {"(001)": 0.83, "(100)": 0.576, "(110)": 0.554, "(101)": 0.631, "(111)": 0.577, "mean over all planes": 0.674}, "area_of_both_spins_per_A2": 27.5, "mean_speed_1e5_m_s": 7.02, "states_per_eV_and_atom": 0.416}, "LAK": {"rho_lambda_1e-16_ohm_m2": {"along a": 14.5, "along c": 7.51, "mean": 11.1}, "ballistic_conductance_1e15_S_m2": {"(001)": 0.835, "(100)": 0.583, "(110)": 0.556, "(101)": 0.636, "(111)": 0.579, "mean over all planes": 0.679}, "area_of_both_spins_per_A2": 27.7, "mean_speed_1e5_m_s": 7.19, "states_per_eV_and_atom": 0.408}, "TASK": {"rho_lambda_1e-16_ohm_m2": {"along a": 14.5, "along c": 7.54, "mean": 11.1}, "ballistic_conductance_1e15_S_m2": {"(001)": 0.832, "(100)": 0.581, "(110)": 0.555, "(101)": 0.632, "(111)": 0.576, "mean over all planes": 0.676}, "area_of_both_spins_per_A2": 27.6, "mean_speed_1e5_m_s": 7.77, "states_per_eV_and_atom": 0.374}, "HSE06": {"rho_lambda_1e-16_ohm_m2": {"along a": 14.7, "along c": 7.53, "mean": 11.1}, "ballistic_conductance_1e15_S_m2": {"(001)": 0.831, "(100)": 0.575, "(110)": 0.549, "(101)": 0.63, "(111)": 0.572, "mean over all planes": 0.673}, "area_of_both_spins_per_A2": 27.4, "mean_speed_1e5_m_s": 8.16, "states_per_eV_and_atom": 0.354}}, "mean_rho_lambda": {"range_across_methods_as_percent_of_their_mean": 5.0, "over_copper's_in_the_same_functional": {"r²SCAN": 1.68, "PBEsol": 1.65, "RPBE": 1.63, "r²SCAN with spin–orbit coupling": 1.69, "LAK": 1.68, "TASK": 1.69, "HSE06": 1.69}}, "sheets_in_r²SCAN_at_0_K_with_at_least_1_percent_of_the_area": [{"copies": 1, "form": "open", "percent_of_the_area": 52.0, "mean_speed_1e5_m_s": 7.27}, {"copies": 1, "form": "open", "percent_of_the_area": 24.0, "mean_speed_1e5_m_s": 6.09}, {"copies": 1, "form": "closed, around holes", "percent_of_the_area": 20.0, "mean_speed_1e5_m_s": 8.14}, {"copies": 4, "form": "closed, around holes", "percent_of_the_area": 3.7, "mean_speed_1e5_m_s": 5.26}], "percent_of_the_projected_states_within_0.1_eV_of_the_Fermi_level_in_r²SCAN": {"Lu s": 2, "Lu p": 1, "Lu d": 26, "Pd s": 3, "Pd p": 3, "Pd d": 34, "Si s": 3, "Si p": 28, "Si d": 1}, "run_times": ["r²SCAN relaxation of the crystal, with a search for lower electronic states, in the DFT code (5 atoms): 458 s on 32 vCPUs (AMD EPYC 9755).", "PBEsol relaxation of the crystal, with a search for lower electronic states, in the DFT code (5 atoms): 152 s on 32 vCPUs (AMD EPYC).", "RPBE relaxation of the crystal, with a search for lower electronic states, in the DFT code (5 atoms): 127 s on 32 vCPUs (AMD EPYC).", "r²SCAN Fermi surface, in the DFT code (5 atoms): 30 s on 16 vCPUs (AMD EPYC).", "PBEsol Fermi surface, in the DFT code (5 atoms): 15 s on 16 vCPUs (AMD EPYC).", "RPBE Fermi surface, in the DFT code (5 atoms): 36 s on 16 vCPUs (Intel Xeon).", "r²SCAN with spin–orbit coupling Fermi surface, in the DFT code (5 atoms): 46 s on 16 vCPUs (AMD EPYC).", "LAK Fermi surface, in the DFT code (5 atoms): 63 s on 16 vCPUs (Intel Xeon).", "TASK Fermi surface, in the DFT code (5 atoms): 24 s on 16 vCPUs (Intel Xeon).", "HSE06 Fermi surface, in the DFT code (5 atoms): 47 s on 16 vCPUs (AMD EPYC 9R45)."]}